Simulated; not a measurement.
{"material": "I4/mmm ZrH₂(101) on Cmcm BaPdS₂(010)", "family": "metals on semiconductors and insulators", "design": {"substrate": "BaPdS2", "film": "ZrH2", "fit": 1}, "method": "One abrupt interface between two stoichiometric slabs in vacuum, at 0 K, with the film strained to the substrate. Indices are on the axes of each space group's standard setting. Each crystal was relaxed beforehand in r²SCAN+rVV10 in VASP. The learned potential PET-MAD ranked its faces and endings, and with D3 chose the arrangement, and but for magnetic metals and some other magnets set the film's thinning and inner displacements and each slab's far face, which DFT holds as they are. r²SCAN+rVV10 in our DFT code (PAW, 480 eV, dipole correction) relaxed up to 6 Å on each side of the interface, and the same atoms of each slab alone, for up to three pairs of endings. The values are those of the pair with the highest work of separation less the cost of its two cuts, which is the potential's less what the bare slabs gain in DFT. Band edges are those of the unstrained bulk crystals in HSE06, plus any spin–orbit shift from r²SCAN in VASP, lined up by the atoms' potentials in each slab's middle, and followed to the interface along any field there.", "check_against_measurements": {"summary": "The barriers were compared with published measurements on 249 pairs, whatever face was measured and with a pair's two barriers related by its measured gap, and were 0.45 eV off for electrons and 0.53 for holes (root mean square), with the largest misses on wide gaps. Their differences between two substrates under one metal beat predicting none, though for electrons only narrowly without the gaps of over 5 eV, but those between two metals on one substrate didn't: they were 0.44 eV off against 0.38, though 70% of those measured at 0.2 eV or more had the right sign. The works were compared with those of 62 pairs, mostly from liquid drops on ceramics or glass and then raised by 28% (the median by which the solid metals' calculated surface energies exceed their liquids' measured surface tensions), and were 0.76 J/m² too high on average, most of all on nitrides, SiC and diamond, and their differences were worse than predicting none (1.04 against 0.54 J/m²). The dipole is unchecked. Where two metals' barriers were calculated to differ by 0.65 eV or more, the measured difference was typically a third of that, so a ranking of metals is the calculation's, and may not hold in real contacts. The 25 electron barriers that were calculated at 0.6 eV or less, with 1.5 eV or more for holes, were 0.5 eV too low on average. About a fifth of the library was added after this comparison: most of its magnets, ordered alloys and semimetals, every crystal of over 24 atoms, and those with Pr, Nd or a noble gas. Eleven electron barriers with those metals, seven of them Cr's, were then 0.77 eV off, or 0.43 without Cr on BN, which was 2.2 eV too low. Three more were stopped unfinished.", "properties": {"electron barrier": {"bar": "missed, with an error in a change of substrate of 0.63 eV, against a bar of 0.40 and 1.31 for predicting no change", "least_change_taken_as_resolved": "0.65 eV"}, "hole barrier": {"bar": "missed, with an error in a change of substrate of 0.80 eV, against a bar of 0.40 and 1.71 for predicting no change", "least_change_taken_as_resolved": "0.8 eV"}}, "failed": {"a barrier's change between two metals on one substrate": "an error of 0.44 eV, against a bar of 0.40 and 0.38 for predicting no change", "work of separation": "an error in a change of 1.04 J/m², against a bar of 0.45 and 0.54 for predicting no change"}}, "known_limit": "Against measurements of liquid metals on crystals with a gap, this method's works of separation did worse than predicting no change. They are those of ideal, clean faces, and can be many times the measured ones, above all on diamond, SiC and nitrides.", "warnings": ["Nothing tests how far the two crystals would react in time, or whether this interface could be grown. Other faces, endings or oxygen contents can give very different values."], "caution": "Some of these results are doubtful; see the notes after them.", "substrate": {"formula": "BaPdS2", "space_group": "Cmcm", "lattice_lengths_A": [6.777, 10.667, 5.605], "face": "(010)", "cells_in_the_ending": 1, "outer_planes_before_relaxing": "Ba, S₂ at 0.6 Å, Pd₂ at 1.6 Å, S₂ at 2.6 Å", "on_the_relaxed_bare_face": "each element's outermost atom lies at a depth of 0.0 Å for Ba, 0.4 Å for S and 1.4 Å for Pd", "hse06_gap_eV": 1.2, "r2scan_rvv10_gap_without_spin_orbit_coupling_eV": 0.33, "spin_orbit_coupling_included": true, "bare_ionisation_energy_eV": 4.15, "bare_electron_affinity_eV": 2.95}, "film": {"formula": "ZrH2", "space_group": "I4/mmm", "lattice_lengths_A": [3.508, 3.508, 4.443], "face": "(101)", "cells_in_the_ending": 1, "outer_planes_before_relaxing": "H, Zr at 0.7 Å, H at 1.4 Å, H at 2.8 Å", "on_the_relaxed_bare_face": "each element's outermost atom lies at a depth of 0.0 Å for H and 0.9 Å for Zr", "note": "The lattice lengths are the unstrained crystal's, and the bare levels the strained film's.", "bare_work_function_eV": 3.93}, "fit": "4 cells of ZrH₂(101) on 1 of BaPdS₂(010), with [10-1] along [001], in 38.0 Å² and 88 atoms; the film is strained by −1.0% and −3.4% in the plane and +2.2% along its normal", "values": {"electron_barrier_eV": 0.11, "hole_barrier_eV": 1.09, "work_of_separation_J_per_m2": 1.07, "shortest_distance_across_A": 2.63, "interface_dipole_eV": 0.87}, "standard_errors": {"electron_barrier_eV": 0.2, "hole_barrier_eV": 0.2, "interface_dipole_eV": 0.2}, "definitions": {"electron_barrier_eV": "The substrate's conduction edge less the Fermi level.", "hole_barrier_eV": "The Fermi level less the substrate's valence edge.", "work_of_separation_J_per_m2": "The energy to part the interface into two relaxed slabs, with the film still strained.", "shortest_distance_across_A": "The shortest distance between an atom of the substrate and one of the film.", "interface_dipole_eV": "How far joining raises the film's levels against the substrate's, from where a common vacuum level puts them.", "standard_errors": "Rough allowances for tied endings, a field in a slab, charge in r²SCAN's bands or a semimetal's gap on the k-mesh. They aren't statistical, and leave out the method's own error."}, "search": ["the learned potential PET-MAD, with D3's dispersion, relaxed 32 placings, and has a work of separation of 1.11 J/m² for this one", "BaPdS₂ ends, before relaxing and in one cell of its face, in Ba, S₂ at 0.6 Å, Pd₂ at 1.6 Å, S₂ at 2.6 Å", "ZrH₂ ends, before relaxing and in one cell of its face, in H, Zr at 0.7 Å, H at 1.4 Å, H at 2.8 Å"], "other_endings": [], "bonding": "shortest distance across 2.63 Å (Zr–S, the film's atom first); contacts within 1.17 times their covalent radii and 0.7 Å of both atoms' shortest: Zr–S 5.3 per nm² at 2.63–2.64 Å, H–Ba 7.9 per nm² at 2.77–2.80 Å, Zr–Ba 2.6 per nm² at 3.10 Å", "structure": {"cell_A": [[5.605, 0.0, 0.0], [0.0, 6.777, 0.0], [0.0, 0.0, 50.4]], "symbols": "Ba S S Pd Pd S S Ba Ba S S Pd Pd S S Ba Ba S S Pd Pd S S Ba Ba S S Pd Pd S S Ba Ba S S Pd Pd S S Ba H Zr H H Zr H H Zr H H Zr H H Zr H H Zr H H Zr H H Zr H H Zr H H Zr H H Zr H H Zr H H Zr H H Zr H H Zr H H Zr H", "substrate_atoms": 40, "positions_from_the_learned_potential_A": [[1.4, 3.39, 7.06], [4.2, 1.62, 7.4], [4.2, 5.17, 7.4], [2.81, 0.01, 8.45], [5.6, 0.01, 8.45], [1.4, 5.17, 9.52], [1.4, 1.62, 9.52], [4.21, 3.39, 10.09], [1.4, 0.0, 12.22], [4.2, 5.0, 12.8], [4.2, 1.78, 12.8], [2.8, 3.39, 13.82], [0.0, 3.39, 13.82], [1.4, 1.78, 14.85], [1.4, 5.0, 14.85], [4.2, 0.0, 15.43], [1.4, 3.39, 17.55], [4.2, 1.61, 18.13], [4.2, 5.17, 18.13], [2.8, 0.0, 19.16], [0.0, 0.0, 19.16], [1.4, 5.17, 20.19], [1.4, 1.61, 20.19], [4.2, 3.39, 20.76], [1.4, 0.0, 22.89], [4.2, 5.0, 23.46], [4.2, 1.78, 23.46], [2.8, 3.39, 24.49], [0.0, 3.39, 24.49], [1.4, 1.78, 25.52], [1.4, 5.0, 25.52], [4.2, 0.0, 26.1], [1.4, 3.39, 28.17], [4.19, 1.6, 28.76], [4.19, 5.19, 28.77], [2.8, 0.01, 29.99], [5.59, 0.01, 30.0], [1.4, 5.15, 31.06], [1.4, 1.64, 31.06], [4.22, 3.38, 31.06], [1.72, 3.43, 43.34], [3.62, 3.43, 42.43], [5.55, 3.43, 41.72], [3.84, 3.43, 40.39], [0.17, 3.43, 39.58], [2.09, 3.43, 38.85], [0.32, 3.42, 37.52], [2.21, 3.42, 36.77], [4.14, 3.42, 36.13], [2.26, 3.41, 34.63], [1.43, 1.71, 33.72], [0.37, 3.4, 33.19], [4.52, 5.12, 43.34], [0.82, 5.12, 42.43], [2.74, 5.12, 41.72], [1.04, 5.13, 40.39], [2.97, 5.13, 39.58], [4.89, 5.13, 38.85], [3.13, 5.12, 37.5], [5.07, 5.13, 36.79], [1.36, 5.12, 35.96], [5.19, 5.13, 34.67], [4.24, 3.4, 34.19], [3.44, 5.03, 33.22], [1.72, 0.04, 43.34], [3.62, 0.04, 42.43], [5.55, 0.04, 41.72], [3.84, 0.04, 40.39], [0.17, 0.04, 39.58], [2.09, 0.04, 38.85], [0.35, 0.04, 37.51], [2.25, 0.03, 36.74], [4.17, 0.03, 35.98], [2.29, 0.02, 34.56], [1.44, 5.1, 33.72], [0.46, 0.02, 33.19], [4.52, 1.74, 43.34], [0.82, 1.73, 42.43], [2.74, 1.73, 41.72], [1.04, 1.74, 40.39], [2.97, 1.74, 39.58], [4.89, 1.74, 38.85], [3.12, 1.73, 37.5], [5.07, 1.71, 36.79], [1.36, 1.72, 35.96], [5.18, 1.68, 34.68], [4.23, 0.01, 33.94], [3.44, 1.78, 33.22]], "relaxed_positions_A": [[1.4, 3.39, 7.06], [4.2, 1.62, 7.4], [4.2, 5.17, 7.4], [2.81, 0.01, 8.45], [5.6, 0.01, 8.45], [1.4, 5.17, 9.52], [1.4, 1.62, 9.52], [4.21, 3.39, 10.09], [1.4, 0.0, 12.22], [4.2, 5.0, 12.8], [4.2, 1.78, 12.8], [2.8, 3.39, 13.82], [0.0, 3.39, 13.82], [1.4, 1.78, 14.85], [1.4, 5.0, 14.85], [4.2, 0.0, 15.43], [1.4, 3.39, 17.55], [4.2, 1.61, 18.13], [4.2, 5.17, 18.13], [2.8, 0.0, 19.16], [0.0, 0.0, 19.16], [1.4, 5.17, 20.19], [1.4, 1.61, 20.19], [4.2, 3.39, 20.76], [1.4, 0.0, 22.89], [4.2, 5.0, 23.46], [4.2, 1.78, 23.46], [2.8, 3.39, 24.49], [0.0, 3.39, 24.49], [1.4, 1.78, 25.52], [1.4, 5.0, 25.52], [4.2, 0.0, 26.1], [1.39, 3.39, 28.21], [4.19, 1.59, 28.75], [4.19, 5.2, 28.75], [2.81, 0.01, 29.96], [5.61, 0.01, 29.95], [1.4, 5.16, 31.08], [1.4, 1.64, 31.08], [4.18, 3.4, 31.07], [1.71, 3.41, 43.39], [3.6, 3.4, 42.48], [5.53, 3.4, 41.77], [3.82, 3.41, 40.43], [0.15, 3.41, 39.63], [2.08, 3.41, 38.9], [0.31, 3.41, 37.55], [2.2, 3.41, 36.78], [4.14, 3.41, 36.14], [2.27, 3.41, 34.64], [1.45, 1.72, 33.71], [0.41, 3.4, 33.16], [4.51, 5.1, 43.39], [0.8, 5.1, 42.48], [2.73, 5.1, 41.77], [1.02, 5.1, 40.43], [2.95, 5.1, 39.63], [4.88, 5.1, 38.9], [3.12, 5.1, 37.53], [5.08, 5.12, 36.8], [1.36, 5.11, 35.98], [5.21, 5.12, 34.7], [4.26, 3.41, 34.17], [3.46, 5.05, 33.21], [1.71, 0.02, 43.39], [3.6, 0.01, 42.48], [5.53, 0.02, 41.77], [3.82, 0.02, 40.43], [0.15, 0.02, 39.63], [2.08, 0.02, 38.9], [0.34, 0.02, 37.54], [2.24, 0.02, 36.75], [4.16, 0.02, 36.02], [2.3, 0.02, 34.56], [1.45, 5.09, 33.71], [0.45, 0.02, 33.19], [4.51, 1.71, 43.39], [0.8, 1.71, 42.48], [2.73, 1.71, 41.77], [1.02, 1.71, 40.43], [2.95, 1.71, 39.63], [4.88, 1.72, 38.9], [3.12, 1.72, 37.53], [5.07, 1.7, 36.8], [1.36, 1.71, 35.98], [5.2, 1.69, 34.7], [4.26, 0.02, 34.0], [3.46, 1.76, 33.21]], "largest_force_eV_per_A": 0.034}, "notes_on_the_results": {"warnings": ["The Fermi level has reached r²SCAN's own conduction band, whose carriers hold it back, so the barriers are less sure. The edges are read just behind the relaxed atoms."]}, "run_times": ["structure search with the learned potential PET-MAD and D3 (88 atoms): 156 s on 16 vCPUs (AMD EPYC).", "r²SCAN+rVV10 potentials and edges of a bulk crystal in our DFT code (8 atoms): 9 s on 16 vCPUs (Intel Xeon).", "HSE06 band edges of a bulk crystal in our DFT code (8 atoms): 12 s on 16 vCPUs (AMD EPYC).", "r²SCAN+rVV10 relaxation of a slab in our DFT code, 3 runs (40 to 88 atoms): 38 to 201 s each on 16 vCPUs (AMD EPYC).", "r²SCAN+rVV10 single point of a slab in our DFT code, 3 runs (40 to 88 atoms): 72 to 184 s each on 16 vCPUs (Intel Xeon)."]}